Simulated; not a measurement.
{"material": "P6₃/mmc Cd(0001) on Pnma YScO₃(100)", "family": "metals on semiconductors and insulators", "design": {"substrate": "YScO3", "film": "Cd", "fit": 1}, "method": "One abrupt interface between two stoichiometric slabs in vacuum, at 0 K, with the film strained to the substrate. Indices are on the axes of each space group's standard setting. Each crystal was relaxed beforehand in r²SCAN+rVV10 in VASP. The learned potential PET-MAD ranked its faces and endings, and with D3 chose the arrangement, and but for magnetic metals and some other magnets set the film's thinning and inner displacements and each slab's far face, which DFT holds as they are. r²SCAN+rVV10 in our DFT code (PAW, 480 eV, dipole correction) relaxed up to 6 Å on each side of the interface, and the same atoms of each slab alone, for up to three pairs of endings. The values are those of the pair with the highest work of separation less the cost of its two cuts, which is the potential's less what the bare slabs gain in DFT. Band edges are those of the unstrained bulk crystals in HSE06, plus any spin–orbit shift from r²SCAN in VASP, lined up by the atoms' potentials in each slab's middle, and followed to the interface along any field there.", "check_against_measurements": {"summary": "The barriers were compared with published measurements on 249 pairs, whatever face was measured and with a pair's two barriers related by its measured gap, and were 0.45 eV off for electrons and 0.53 for holes (root mean square), with the largest misses on wide gaps. Their differences between two substrates under one metal beat predicting none, though for electrons only narrowly without the gaps of over 5 eV, but those between two metals on one substrate didn't: they were 0.44 eV off against 0.38, though 70% of those measured at 0.2 eV or more had the right sign. The works were compared with those of 62 pairs, mostly from liquid drops on ceramics or glass and then raised by 28% (the median by which the solid metals' calculated surface energies exceed their liquids' measured surface tensions), and were 0.76 J/m² too high on average, most of all on nitrides, SiC and diamond, and their differences were worse than predicting none (1.04 against 0.54 J/m²). The dipole is unchecked. Where two metals' barriers were calculated to differ by 0.65 eV or more, the measured difference was typically a third of that, so a ranking of metals is the calculation's, and may not hold in real contacts. The 25 electron barriers that were calculated at 0.6 eV or less, with 1.5 eV or more for holes, were 0.5 eV too low on average. About a fifth of the library was added after this comparison: most of its magnets, ordered alloys and semimetals, every crystal of over 24 atoms, and those with Pr, Nd or a noble gas. Eleven electron barriers with those metals, seven of them Cr's, were then 0.77 eV off, or 0.43 without Cr on BN, which was 2.2 eV too low. Three more were stopped unfinished.", "properties": {"electron barrier": {"bar": "missed, with an error in a change of substrate of 0.63 eV, against a bar of 0.40 and 1.31 for predicting no change", "least_change_taken_as_resolved": "0.65 eV"}, "hole barrier": {"bar": "missed, with an error in a change of substrate of 0.80 eV, against a bar of 0.40 and 1.71 for predicting no change", "least_change_taken_as_resolved": "0.8 eV"}}, "failed": {"a barrier's change between two metals on one substrate": "an error of 0.44 eV, against a bar of 0.40 and 0.38 for predicting no change", "work of separation": "an error in a change of 1.04 J/m², against a bar of 0.45 and 0.54 for predicting no change"}}, "known_limit": "Against measurements of liquid metals on crystals with a gap, this method's works of separation did worse than predicting no change. They are those of ideal, clean faces, and can be many times the measured ones, above all on diamond, SiC and nitrides.", "warnings": ["Nothing tests how far the two crystals would react in time, or whether this interface could be grown. Other faces, endings or oxygen contents can give very different values."], "substrate": {"formula": "YScO3", "space_group": "Pnma", "lattice_lengths_A": [5.715, 7.888, 5.417], "face": "(100)", "cells_in_the_ending": 1, "outer_planes_before_relaxing": "O₂, YO at 0.8 Å, Sc₂ at 1.1 Å, YO at 1.4 Å", "on_the_relaxed_bare_face": "each element's outermost atom lies at a depth of 0.0 Å for O, 0.7 Å for Y and 0.9 Å for Sc", "hse06_gap_eV": 6.3, "r2scan_rvv10_gap_without_spin_orbit_coupling_eV": 5.03, "spin_orbit_coupling_included": true, "bare_ionisation_energy_eV": 7.09, "bare_electron_affinity_eV": 0.79}, "film": {"formula": "Cd", "space_group": "P6_3/mmc", "lattice_lengths_A": [2.981, 2.981, 5.549], "face": "(0001)", "cells_in_the_ending": 1, "outer_planes_before_relaxing": "Cd, Cd at 2.8 Å", "note": "The lattice lengths are the unstrained crystal's, and the bare levels the strained film's.", "bare_work_function_eV": 3.85}, "fit": "11 cells of Cd(0001) on 2 of YScO₃(100), with [5-4-10] along [010], in 85.5 Å² and 195 atoms; the film is strained by +3.2% and −2.1% in the plane and −1.2% along its normal", "values": {"electron_barrier_eV": 2.47, "hole_barrier_eV": 3.84, "work_of_separation_J_per_m2": 0.71, "shortest_distance_across_A": 2.39, "interface_dipole_eV": 0.6}, "standard_errors": {}, "definitions": {"electron_barrier_eV": "The substrate's conduction edge less the Fermi level.", "hole_barrier_eV": "The Fermi level less the substrate's valence edge.", "work_of_separation_J_per_m2": "The energy to part the interface into two relaxed slabs, with the film still strained.", "shortest_distance_across_A": "The shortest distance between an atom of the substrate and one of the film.", "interface_dipole_eV": "How far joining raises the film's levels against the substrate's, from where a common vacuum level puts them."}, "search": ["the learned potential PET-MAD, with D3's dispersion, relaxed 32 placings, and has a work of separation of 0.74 J/m² for this one", "YScO₃ ends, before relaxing and in one cell of its face, in O₂, YO at 0.8 Å, Sc₂ at 1.1 Å, YO at 1.4 Å", "Cd ends, before relaxing and in one cell of its face, in Cd, Cd at 2.8 Å"], "other_endings": [], "bonding": "shortest distance across 2.39 Å (Cd–O, the film's atom first); contacts within 1.17 times their covalent radii and 0.7 Å of both atoms' shortest: Cd–O 3.5 per nm² at 2.39–2.41 Å, Cd–Y 3.5 per nm² at 3.33–3.73 Å, Cd–Sc 3.5 per nm² at 3.59–3.65 Å", "structure": {"cell_A": [[0.0, 7.888, 0.0], [-10.834, 0.0, 0.0], [0.0, 0.0, 46.08]], "symbols": "O O Y O Sc Sc O Y O O O O Y O Sc Sc O Y O O O O Y O Sc Sc O Y O O O O Y O Sc Sc O Y O O O O Y O Sc Sc O Y O O O O Y O Sc Sc O Y O O O O Y O Sc Sc O Y O O O O Y O Sc Sc O Y O O O O Y O Sc Sc O Y O O O O Y O Sc Sc O Y O O O O Y O Sc Sc O Y O O O O Y O Sc Sc O Y O O O O Y O Sc Sc O Y O O O O Y O Sc Sc O Y O O Cd Cd Cd Cd Cd Cd Cd Cd Cd Cd Cd Cd Cd Cd Cd Cd Cd Cd Cd Cd Cd Cd Cd Cd Cd Cd Cd Cd Cd Cd Cd Cd Cd Cd Cd Cd Cd Cd Cd Cd Cd Cd Cd Cd Cd Cd Cd Cd Cd Cd Cd Cd Cd Cd Cd", "substrate_atoms": 140, "positions_from_the_learned_potential_A": [[-1.98, 3.81, 6.95], [-1.98, 0.14, 6.95], [-2.62, 5.92, 7.62], [-4.84, 1.97, 7.4], [-5.59, 0.12, 7.81], [-5.59, 3.83, 7.8], [-0.51, 5.92, 7.96], [-2.76, 1.98, 7.96], [-3.84, 4.49, 8.9], [-3.84, 7.35, 8.9], [-1.02, 3.44, 9.55], [-1.02, 0.51, 9.55], [-5.27, 5.92, 10.22], [-3.43, 1.97, 10.23], [-2.74, 0.02, 10.59], [-2.74, 3.92, 10.59], [-2.03, 5.92, 10.84], [-0.11, 1.97, 10.98], [-4.37, 4.48, 11.73], [-4.37, 7.35, 11.73], [-1.68, 3.41, 12.35], [-1.68, 0.53, 12.35], [-2.81, 5.92, 13.08], [-4.71, 1.97, 13.12], [-5.42, 0.0, 13.45], [-5.42, 3.94, 13.45], [-0.7, 5.92, 13.77], [-2.61, 1.97, 13.81], [-3.73, 4.48, 14.55], [-3.73, 7.36, 14.55], [-1.03, 3.41, 15.2], [-1.03, 0.53, 15.2], [-5.31, 5.92, 15.94], [-3.41, 1.97, 15.98], [-2.71, 0.0, 16.3], [-2.71, 3.94, 16.3], [-2.01, 5.92, 16.63], [-0.1, 1.97, 16.67], [-4.39, 4.48, 17.41], [-4.39, 7.36, 17.41], [-1.68, 3.41, 18.06], [-1.68, 0.53, 18.06], [-2.81, 5.92, 18.8], [-4.71, 1.97, 18.84], [-5.42, 0.0, 19.16], [-5.42, 3.94, 19.16], [-0.7, 5.92, 19.49], [-2.61, 1.97, 19.53], [-3.73, 4.48, 20.26], [-3.73, 7.36, 20.26], [-1.05, 3.41, 20.91], [-1.03, 0.54, 20.91], [-5.3, 5.92, 21.62], [-3.4, 1.97, 21.75], [-2.68, 7.89, 22.01], [-2.7, 3.94, 22.0], [-2.01, 5.92, 22.34], [-0.13, 1.99, 22.39], [-4.41, 4.46, 23.09], [-4.4, 7.36, 23.08], [-1.64, 3.44, 23.77], [-1.6, 0.57, 23.74], [-2.71, 5.85, 24.52], [-4.85, 1.94, 24.63], [-5.28, 7.77, 24.83], [-5.33, 4.03, 24.82], [-0.64, 5.93, 25.16], [-2.76, 1.97, 25.11], [-3.52, 4.12, 25.7], [-3.45, 7.58, 25.7], [-7.4, 3.81, 6.95], [-7.4, 0.14, 6.95], [-8.04, 5.92, 7.62], [-10.26, 1.97, 7.4], [-0.17, 0.12, 7.81], [-0.17, 3.83, 7.8], [-5.92, 5.92, 7.96], [-8.18, 1.98, 7.96], [-9.26, 4.49, 8.9], [-9.26, 7.35, 8.9], [-6.43, 3.44, 9.55], [-6.43, 0.51, 9.55], [-10.69, 5.92, 10.22], [-8.84, 1.97, 10.23], [-8.16, 0.02, 10.59], [-8.16, 3.92, 10.59], [-7.45, 5.92, 10.84], [-5.53, 1.97, 10.98], [-9.79, 4.48, 11.73], [-9.79, 7.35, 11.73], [-7.1, 3.41, 12.35], [-7.1, 0.53, 12.35], [-8.23, 5.92, 13.08], [-10.13, 1.97, 13.12], [0.0, 0.0, 13.45], [0.0, 3.94, 13.45], [-6.12, 5.92, 13.77], [-8.02, 1.97, 13.81], [-9.15, 4.48, 14.55], [-9.15, 7.36, 14.55], [-6.44, 3.41, 15.2], [-6.44, 0.53, 15.2], [-10.73, 5.92, 15.94], [-8.83, 1.97, 15.98], [-8.13, 0.0, 16.3], [-8.13, 3.94, 16.3], [-7.42, 5.92, 16.63], [-5.52, 1.97, 16.67], [-9.81, 4.48, 17.41], [-9.81, 7.36, 17.41], [-7.1, 3.41, 18.06], [-7.1, 0.53, 18.06], [-8.23, 5.92, 18.8], [-10.13, 1.97, 18.84], [0.0, 0.0, 19.16], [0.0, 3.94, 19.16], [-6.12, 5.92, 19.49], [-8.02, 1.97, 19.53], [-9.15, 4.48, 20.26], [-9.15, 7.36, 20.26], [-6.45, 3.4, 20.9], [-6.45, 0.53, 20.91], [-10.73, 5.92, 21.62], [-8.81, 1.97, 21.75], [-8.11, 7.88, 22.0], [-8.1, 3.95, 22.01], [-7.41, 5.91, 22.35], [-5.56, 1.96, 22.39], [-9.84, 4.44, 23.05], [-9.81, 7.36, 23.1], [-7.02, 3.38, 23.74], [-7.03, 0.51, 23.77], [-8.11, 5.99, 24.53], [-10.29, 2.0, 24.64], [-10.74, 7.8, 24.82], [-10.72, 4.08, 24.81], [-6.04, 5.91, 25.23], [-8.19, 1.99, 25.08], [-8.9, 4.28, 25.67], [-8.9, 7.71, 25.69], [-3.11, 6.58, 39.13], [-1.76, 7.82, 36.35], [-3.11, 6.59, 33.65], [-1.79, 7.81, 31.01], [-3.1, 6.71, 27.94], [-5.08, 0.84, 39.13], [-3.73, 2.09, 36.35], [-5.08, 0.85, 33.65], [-3.72, 2.11, 30.95], [-5.12, 0.82, 28.38], [-4.1, 3.71, 39.13], [-2.74, 4.95, 36.35], [-4.1, 3.72, 33.65], [-2.76, 4.96, 30.88], [-4.0, 3.76, 27.98], [-8.04, 0.13, 39.13], [-6.68, 1.37, 36.35], [-8.04, 0.13, 33.65], [-6.68, 1.39, 30.99], [-8.08, 0.03, 27.92], [-7.05, 3.0, 39.13], [-5.7, 4.24, 36.35], [-7.05, 3.0, 33.65], [-5.68, 4.26, 30.88], [-6.97, 2.95, 28.17], [-6.07, 5.86, 39.13], [-4.71, 7.11, 36.35], [-6.07, 5.87, 33.65], [-4.72, 7.09, 30.93], [-6.07, 5.83, 28.02], [-0.16, 7.3, 39.13], [-9.64, 0.65, 36.35], [-0.16, 7.3, 33.65], [-9.58, 0.66, 30.98], [-0.14, 7.24, 28.46], [-10.01, 2.28, 39.13], [-8.65, 3.52, 36.35], [-10.01, 2.28, 33.65], [-8.6, 3.58, 30.83], [-9.97, 2.23, 28.36], [-9.02, 5.15, 39.13], [-7.67, 6.39, 36.35], [-9.02, 5.15, 33.65], [-7.65, 6.42, 30.84], [-9.04, 5.03, 27.9], [-2.13, 1.56, 39.13], [-0.78, 2.8, 36.35], [-2.13, 1.57, 33.65], [-0.74, 2.81, 31.03], [-2.03, 1.6, 28.37], [-1.14, 4.43, 39.13], [-10.62, 5.67, 36.35], [-1.14, 4.44, 33.65], [-10.6, 5.67, 31.05], [-1.1, 4.47, 28.35]], "relaxed_positions_A": [[-1.98, 3.81, 6.95], [-1.98, 0.14, 6.95], [-2.62, 5.92, 7.62], [-4.84, 1.97, 7.4], [-5.59, 0.12, 7.81], [-5.59, 3.83, 7.8], [-0.51, 5.92, 7.96], [-2.76, 1.98, 7.96], [-3.84, 4.49, 8.9], [-3.84, 7.35, 8.9], [-1.02, 3.44, 9.55], [-1.02, 0.51, 9.55], [-5.27, 5.92, 10.22], [-3.43, 1.97, 10.23], [-2.74, 0.02, 10.59], [-2.74, 3.92, 10.59], [-2.03, 5.92, 10.84], [-0.11, 1.97, 10.98], [-4.37, 4.48, 11.73], [-4.37, 7.35, 11.73], [-1.68, 3.41, 12.35], [-1.68, 0.53, 12.35], [-2.81, 5.92, 13.08], [-4.71, 1.97, 13.12], [-5.42, 0.0, 13.45], [-5.42, 3.94, 13.45], [-0.7, 5.92, 13.77], [-2.61, 1.97, 13.81], [-3.73, 4.48, 14.55], [-3.73, 7.36, 14.55], [-1.03, 3.41, 15.2], [-1.03, 0.53, 15.2], [-5.31, 5.92, 15.94], [-3.41, 1.97, 15.98], [-2.71, 0.0, 16.3], [-2.71, 3.94, 16.3], [-2.01, 5.92, 16.63], [-0.1, 1.97, 16.67], [-4.39, 4.48, 17.41], [-4.39, 7.36, 17.41], [-1.68, 3.41, 18.06], [-1.68, 0.53, 18.06], [-2.81, 5.92, 18.8], [-4.71, 1.97, 18.84], [-5.42, 0.0, 19.16], [-5.42, 3.94, 19.16], [-0.7, 5.92, 19.49], [-2.61, 1.97, 19.53], [-3.73, 4.48, 20.26], [-3.73, 7.36, 20.26], [-1.05, 3.41, 20.89], [-1.03, 0.54, 20.9], [-5.3, 5.92, 21.63], [-3.4, 1.97, 21.74], [-2.68, 7.89, 22.02], [-2.7, 3.94, 22.01], [-2.01, 5.92, 22.34], [-0.14, 2.0, 22.41], [-4.41, 4.46, 23.09], [-4.41, 7.38, 23.07], [-1.63, 3.43, 23.77], [-1.59, 0.57, 23.73], [-2.7, 5.85, 24.53], [-4.85, 1.94, 24.61], [-5.28, 7.77, 24.84], [-5.33, 4.02, 24.83], [-0.62, 5.93, 25.14], [-2.76, 1.96, 25.12], [-3.52, 4.11, 25.7], [-3.45, 7.59, 25.68], [-7.4, 3.81, 6.95], [-7.4, 0.14, 6.95], [-8.04, 5.92, 7.62], [-10.26, 1.97, 7.4], [-0.17, 0.12, 7.81], [-0.17, 3.83, 7.8], [-5.92, 5.92, 7.96], [-8.18, 1.98, 7.96], [-9.26, 4.49, 8.9], [-9.26, 7.35, 8.9], [-6.43, 3.44, 9.55], [-6.43, 0.51, 9.55], [-10.69, 5.92, 10.22], [-8.84, 1.97, 10.23], [-8.16, 0.02, 10.59], [-8.16, 3.92, 10.59], [-7.45, 5.92, 10.84], [-5.53, 1.97, 10.98], [-9.79, 4.48, 11.73], [-9.79, 7.35, 11.73], [-7.1, 3.41, 12.35], [-7.1, 0.53, 12.35], [-8.23, 5.92, 13.08], [-10.13, 1.97, 13.12], [0.0, 0.0, 13.45], [0.0, 3.94, 13.45], [-6.12, 5.92, 13.77], [-8.02, 1.97, 13.81], [-9.15, 4.48, 14.55], [-9.15, 7.36, 14.55], [-6.44, 3.41, 15.2], [-6.44, 0.53, 15.2], [-10.73, 5.92, 15.94], [-8.83, 1.97, 15.98], [-8.13, 0.0, 16.3], [-8.13, 3.94, 16.3], [-7.42, 5.92, 16.63], [-5.52, 1.97, 16.67], [-9.81, 4.48, 17.41], [-9.81, 7.36, 17.41], [-7.1, 3.41, 18.06], [-7.1, 0.53, 18.06], [-8.23, 5.92, 18.8], [-10.13, 1.97, 18.84], [0.0, 0.0, 19.16], [0.0, 3.94, 19.16], [-6.12, 5.92, 19.49], [-8.02, 1.97, 19.53], [-9.15, 4.48, 20.26], [-9.15, 7.36, 20.26], [-6.46, 3.4, 20.89], [-6.46, 0.53, 20.89], [-10.73, 5.92, 21.63], [-8.81, 1.97, 21.75], [-8.11, 7.89, 22.01], [-8.1, 3.95, 22.01], [-7.41, 5.91, 22.34], [-5.55, 1.95, 22.4], [-9.84, 4.43, 23.05], [-9.81, 7.37, 23.09], [-7.02, 3.38, 23.73], [-7.02, 0.52, 23.75], [-8.11, 5.98, 24.53], [-10.28, 2.0, 24.63], [-10.73, 7.81, 24.83], [-10.71, 4.07, 24.83], [-6.04, 5.91, 25.21], [-8.18, 1.99, 25.09], [-8.9, 4.25, 25.66], [-8.88, 7.73, 25.67], [-3.12, 6.55, 39.26], [-1.77, 7.79, 36.47], [-3.12, 6.56, 33.78], [-1.73, 7.83, 31.04], [-3.13, 6.69, 27.96], [-5.09, 0.82, 39.26], [-3.74, 2.06, 36.47], [-5.09, 0.82, 33.78], [-3.68, 2.12, 30.99], [-5.14, 0.84, 28.33], [-4.11, 3.68, 39.26], [-2.75, 4.93, 36.47], [-4.1, 3.69, 33.78], [-2.69, 4.97, 30.98], [-4.04, 3.78, 28.01], [-8.04, 0.1, 39.26], [-6.69, 1.34, 36.47], [-8.04, 0.1, 33.78], [-6.63, 1.4, 31.0], [-8.13, 0.02, 27.93], [-7.06, 2.97, 39.26], [-5.7, 4.21, 36.47], [-7.06, 2.97, 33.78], [-5.62, 4.28, 30.98], [-7.0, 2.97, 28.17], [-6.07, 5.84, 39.26], [-4.72, 7.08, 36.47], [-6.07, 5.84, 33.78], [-4.65, 7.11, 30.97], [-6.1, 5.85, 28.02], [-0.17, 7.27, 39.26], [-9.64, 0.62, 36.47], [-0.16, 7.28, 33.78], [-9.54, 0.67, 30.99], [-0.19, 7.27, 28.37], [-10.01, 2.25, 39.26], [-8.66, 3.49, 36.47], [-10.01, 2.26, 33.78], [-8.56, 3.57, 30.89], [-10.0, 2.25, 28.34], [-9.03, 5.12, 39.26], [-7.67, 6.36, 36.47], [-9.03, 5.12, 33.78], [-7.59, 6.42, 30.99], [-9.05, 5.05, 27.93], [-2.14, 1.53, 39.26], [-0.78, 2.78, 36.47], [-2.13, 1.54, 33.78], [-0.69, 2.82, 31.03], [-2.09, 1.6, 28.36], [-1.15, 4.4, 39.26], [-10.63, 5.64, 36.47], [-1.15, 4.41, 33.78], [-10.53, 5.69, 31.05], [-1.14, 4.47, 28.23]], "largest_force_eV_per_A": 0.015}, "run_times": ["structure search with the learned potential PET-MAD and D3 (195 atoms): 210 s on 16 vCPUs (Intel Xeon).", "r²SCAN+rVV10 potentials and edges of a bulk crystal in our DFT code (20 atoms): 13 s on 16 vCPUs (AMD EPYC).", "HSE06 band edges of a bulk crystal in our DFT code (20 atoms): 14 s on 60 vCPUs (AMD EPYC).", "r²SCAN+rVV10 relaxation of a slab in our DFT code, 3 runs (55 to 195 atoms): 79 to 2,012 s each on 16 vCPUs (Intel Xeon).", "r²SCAN+rVV10 single point of a slab in our DFT code (195 atoms): 457 s on 60 vCPUs (AMD EPYC).", "r²SCAN+rVV10 single point of a slab in our DFT code, 2 runs (55 to 140 atoms): 113 to 151 s each on 16 vCPUs (Intel Xeon)."]}